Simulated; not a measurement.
{"formula": "La3Pt7Ag2", "space_group": "R-3m", "property": "plasma frequency and Fermi velocity", "method": {"name": "r²SCAN", "program": "The DFT code and BoltzTraP2 26.3.1", "known_error": "In our tests on 28 metals, its plasma frequencies missed the measured ones by 13% in the median and were mostly too high, most of all in the magnets Fe and FeSn, at 1.7 and 2.6 times the measured."}, "notes": ["BoltzTraP2 interpolated the bands from 266 irreducible k-points. The sums over the Fermi surface are at 300 K, without spin–orbit coupling. The plasma frequency is Drude's, unscreened. All electrons are taken to have one mean free path λ, which isn't calculated. Correlations that make electrons heavier are left out."], "structure": {"cell": {"a": 5.524, "c": 26.874}, "sites": [["La", "3a", 0, 0, 0], ["La", "6c", 0, 0, 0.139], ["Pt", "3b", 0, 0, 0.5], ["Pt", "18h", 0.165, 0.835, 0.2484], ["Ag", "6c", 0, 0, 0.3335]], "relaxed_in": "r²SCAN", "starting_structure": "a guess, made by putting other elements into a known structure and scaling its cell"}, "values": {"plasma_frequency_eV": 2.75, "rms_fermi_velocity_1e5_m_per_s": 3.2, "resistivity_times_mean_free_path_1e-16_ohm_m2": 22.8, "lowest_plasma_frequency_eV": 2.65, "highest_plasma_frequency_eV": 2.93, "resistivity_times_mean_free_path_along_best_axis_1e-16_ohm_m2": 20.1, "resistivity_times_mean_free_path_along_worst_axis_1e-16_ohm_m2": 24.4}, "ground_state": {"method": "r²SCAN", "program": "dft", "energy_above_hull_meV_per_atom": 60, "magnetic_order": "none"}, "notes_on_the_results": {"notes": ["The plasma frequency is 2.65 eV in the ab plane and 2.93 along c, with a root mean square of 2.75. On their own k-mesh, these sums have 0.55 states per eV and atom at the Fermi level.", "The resistivity times λ is 24.4 × 10⁻¹⁶ Ω m² in the ab plane and 20.1 along c, with a harmonic mean of 22.8."]}, "run_times": {"this_property": ["r²SCAN single point with band energies (12 atoms, 196 k-points, bands at 42 k-points): 21 s on 4 vCPUs (AMD EPYC).", "r²SCAN single point with band energies, 4 runs (12 atoms, 196 k-points): from 11 s (bands at 98 k-points) to 28 s (bands at 320 k-points) on 16 vCPUs (AMD EPYC), summing to 84 s.", "BoltzTraP2, band interpolation and Boltzmann transport, 3 runs (12 atoms, 9 bands): from 3 s (42 irreducible k-points) to 4 s (266 irreducible k-points) on 4 vCPUs (AMD EPYC), summing to 10 s.", "Together these used 24 vCPU-minutes."]}}